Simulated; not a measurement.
{"title": "Diffusion of F through Ta₄N₅, as an interstitial", "series": ["F in conducting nitrides, between the sites", "Light impurities in Ta₄N₅, between the sites"], "method": "Plane-wave PAW DFT in VASP 6.6.1, in a neutral periodic cell of the ideal crystal, of fixed size, with no spin–orbit coupling. The supercells have no spin, though PBEsol tested the guest's main structures for a moment. The learned potentials PET-MAD-S 1.6 and PET-OMat-S 1.0 proposed structures and shaped the optimiser's steps, and give none of the values. r²SCAN relaxed them with quicker settings: a coarse 2×2×2 k-mesh, a smearing of 0.2 eV, a cutoff of 400 eV, and softer PAW datasets, some with fewer semicore shells. Those also gave the guest's force constants, by central differences with the host held still. Its final energies are single points at 500 eV, with the recommended or harder datasets, on a 5×5×5 mesh in the coarse mesh's density (Harris's energy), extrapolated from a smearing of 0.1 eV to none. For those each structure was given any symmetry that it had within 0.1 Å, and stretched to those datasets' lattice, which was relaxed at 800 eV. r²SCAN+rVV10, PBEsol and RPBE gave single points at those structures on the coarse mesh, stretched to each one's own lattice (for r²SCAN+rVV10 only to first order, by the pressure), and take r²SCAN's correction for the mesh and its force constants. Each relaxed its own gases and elements.", "search": "Between them the potentials found 56 forms and tried 293 paths. r²SCAN's runs on those that could matter numbered 120 for single points, 1 for relaxations and 12 for searches for saddles. Each new saddle that converged was followed down to its ends. Twenty random cases were searched again, harder and from another seed but with the same potentials. They gave no path that was over 0.02 eV (1%) lower. The guest may push out a host atom that stays near, but the crystal has no other defect. In a real film, grain boundaries are often much faster than the lattice.", "definitions": "A migration barrier is the highest saddle of the lowest path found on which the guest can travel without end in those directions, over its lowest form. Directions are on the conventional cell's three axes. The diffusivity is a lone interstitial's, from harmonic transition-state theory for each hop found, summed over the crystal's network of them. It counts only the guest's own vibrations, and leaves out the host's, tunnelling, recrossing, expansion, melting and changes of phase. The theory fails where a barrier is under a few kT, and an error of 0.1 eV is 0.75 decades at 400 °C. The activation energy and D₀ are those of the tangent to ln D against 1/kT. The permeability is the interstitials' steady flux times a film's thickness, with 1 bar of each named gas on one side and no guest on the other. It assumes a dilute solution, surfaces in equilibrium with the gases, and that no compound of the guest forms, so under a reactive gas it's only a coefficient, to be scaled down to the guest's real activity. A relaxation volume is the defect's swelling of the crystal at a fixed shape: the rise in the cell's pressure times its volume, over the bulk modulus for an even scaling of the perfect crystal. A free crystal's can differ much where the crystal is anisotropic or its atoms shift under pressure, and a small one even in sign. The strain energy is roughly what the even swelling would release, and hasn't been taken off.", "known_errors": "We found no sound measurement for this sort of guest and host, so these values are unchecked. In tests, a still finer mesh moved barriers by up to 0.04 eV (3%) in eight cases, harder datasets at 600 eV by up to 0.01 eV (1%) in six, and a self-consistent density by as much in five. The fine mesh's own correction can be 0.2 eV (about 10%), so the path that the coarse one chose may not be quite the lowest. The cell's size wasn't tested. Relaxation volumes come from the coarse mesh, and were up to 12% off for five interstitials, and probably about 20% for copper's vacancy, though one doubtful test gave 50%. A hop that seemed to lie well under the highest had only one single point, which can miss its top.", "doubts": ["Some of these results are doubtful; see the notes after them."], "host": {"name": "Ta₄N₅", "structure": "rock salt with ordered vacancies on a fifth of the metal sites", "space_group": "I4/m (87)", "r²SCAN lattice constants, Å": [6.871, 6.871, 4.273], "r²SCAN bulk modulus, under a uniform stretch with no relaxation, GPa": 336, "supercell": "135 sites, about 13 Å or more from their images", "formation energy, eV per atom": {"r²SCAN": -1.24, "r²SCAN+rVV10": -1.31, "PBEsol": -1.26, "RPBE": -0.89}, "r²SCAN mean Bader charges, e": {"Ta": 2.13, "N": -1.7}}, "traps": "In r²SCAN, the N vacancy binds this guest by 3.09 eV. In r²SCAN, the Ta vacancy binds this guest by 0.99 eV. With vacancies in equilibrium, r²SCAN has at most about 10^-2 of the guests as interstitials at 400 °C. So a measured diffusivity would be that much lower, unless the guest moves faster with vacancies, which wasn't calculated. Such traps lower the effective diffusivity, but not the steady permeation by interstitials.", "values": {"migration barrier along [0 0 1], eV": {"static": {"r²SCAN": 2.9, "r²SCAN+rVV10": 3.1, "PBEsol": 3.14, "RPBE": 2.53}, "with zero-point energies": {"r²SCAN": 2.9, "r²SCAN+rVV10": 3.1, "PBEsol": 3.13, "RPBE": 2.51}}, "migration barrier in all three dimensions, eV": {"static": {"r²SCAN": 3.55, "r²SCAN+rVV10": 3.68, "PBEsol": 3.93, "RPBE": 3.38}, "with zero-point energies": {"r²SCAN": 3.55, "r²SCAN+rVV10": 3.68, "PBEsol": 3.93, "RPBE": 3.37}}, "agreement": "r²SCAN, r²SCAN+rVV10, PBEsol and RPBE put the lowest static barrier from 2.53 to 3.14 eV, a spread of 21% of r²SCAN's value.", "diffusivity in the fastest direction": {"direction, in r²SCAN at 400 °C": "along [0 0 1]", "log₁₀ D, with D in m²/s": {"100 °C": {"r²SCAN": -45.4, "r²SCAN+rVV10": -48.1, "PBEsol": -48.8, "RPBE": -40.5}, "400 °C": {"r²SCAN": -27.9, "r²SCAN+rVV10": -29.4, "PBEsol": -29.8, "RPBE": -25.2}, "800 °C": {"r²SCAN": -19.8, "r²SCAN+rVV10": -20.7, "PBEsol": -21.0, "RPBE": -18.1}}, "activation energy at 400 °C, eV": {"r²SCAN": 2.91, "r²SCAN+rVV10": 3.11, "PBEsol": 3.16, "RPBE": 2.54}, "log₁₀ D₀ at 400 °C, with D₀ in m²/s": {"r²SCAN": -6.1, "r²SCAN+rVV10": -6.1, "PBEsol": -6.1, "RPBE": -6.1}}, "diffusivity in the slowest direction": {"direction, in r²SCAN at 400 °C": "within the (0 0 1) plane", "log₁₀ D, with D in m²/s": {"100 °C": {"r²SCAN": -55.0, "r²SCAN+rVV10": -56.7, "PBEsol": -60.0, "RPBE": -52.6}, "400 °C": {"r²SCAN": -33.6, "r²SCAN+rVV10": -34.6, "PBEsol": -36.4, "RPBE": -32.3}, "800 °C": {"r²SCAN": -23.6, "r²SCAN+rVV10": -24.2, "PBEsol": -25.4, "RPBE": -22.8}}, "activation energy at 400 °C, eV": {"r²SCAN": 3.56, "r²SCAN+rVV10": 3.69, "PBEsol": 3.93, "RPBE": 3.38}, "log₁₀ D₀ at 400 °C, with D₀ in m²/s": {"r²SCAN": -7.0, "r²SCAN+rVV10": -7.0, "PBEsol": -7.0, "RPBE": -7.0}}, "log₁₀ of the permeability in the fastest direction, in atoms m⁻¹ s⁻¹": {"under F₂": {"100 °C": {"r²SCAN": -21.2, "r²SCAN+rVV10": -22.3, "PBEsol": -32.6, "RPBE": -27.1}, "400 °C": {"r²SCAN": -3.6, "r²SCAN+rVV10": -4.2, "PBEsol": -9.9, "RPBE": -6.9}, "800 °C": {"r²SCAN": 4.7, "r²SCAN+rVV10": 4.3, "PBEsol": 0.6, "RPBE": 2.6}}, "under HF and H₂": {"100 °C": {"r²SCAN": -58.6, "r²SCAN+rVV10": -59.7, "PBEsol": -69.7, "RPBE": -62.8}, "400 °C": {"r²SCAN": -24.5, "r²SCAN+rVV10": -25.1, "PBEsol": -30.7, "RPBE": -26.8}, "800 °C": {"r²SCAN": -8.6, "r²SCAN+rVV10": -8.9, "PBEsol": -12.4, "RPBE": -10.0}}}}, "the lowest form, in r²SCAN": {"form": "The guest lies 1.64 Å from the nearest site, which is one of N.", "guest's nearest atoms' distances, Å": {"N": [2.16, 2.2, 2.23, 2.69, 2.71, 2.75], "Ta": [2.19, 2.2, 2.73]}, "guest's Bader charge, e": -0.74, "guest's Bader volume, Å³": 8.9, "quanta of the guest's vibrations, meV": [35, 51, 61], "relaxation volume, Å³": 6.1, "strain energy of the fixed cell, eV": 0.03, "atoms around the guest (x y z from it, Å)": "N 0.61 0.30 -2.05; Ta -1.33 0.93 -1.47; Ta -0.15 -1.59 -1.50; N -1.86 0.97 0.64; N -0.19 -2.13 0.62; N 1.12 2.38 0.55; N 2.62 -0.43 0.55; Ta -2.29 -1.34 0.65; N 0.46 0.22 2.71; N -2.25 -1.04 -1.49; Ta 2.46 -0.50 -1.66; Ta 1.26 2.19 -1.67; Ta -1.02 2.98 0.62; Ta -0.24 -1.73 2.71; Ta -1.49 0.95 2.72; Ta 1.98 -2.51 0.62; N -0.78 3.01 -1.55; N 1.80 -2.58 -1.53"}, "the highest saddle for travel along [0 0 1], in r²SCAN": {"on a hop in which": "the guest moves 3.1 Å", "form": "The guest lies 1.25 Å from the nearest site, which is one of N.", "guest's nearest atoms' distances, Å": {"Ta": [1.91, 1.95], "N": [1.93, 2.21]}, "guest's Bader charge, e": -0.72, "guest's Bader volume, Å³": 8.3, "quanta of the guest's vibrations across the path, meV": [69, 86], "relaxation volume, Å³": 18.0, "strain energy of the fixed cell, eV": 0.22, "atoms around the guest (x y z from it, Å)": "Ta -1.12 1.54 0.00; N 1.79 0.72 0.00; Ta 0.28 -1.93 0.00; N -1.85 -1.21 0.00; N -1.00 1.07 2.08; N -1.00 1.07 -2.08; N 0.50 -1.72 2.13; N 0.50 -1.72 -2.13; Ta -1.62 -1.13 2.07; Ta -1.62 -1.13 -2.07; N -0.09 3.26 0.00; Ta 2.11 2.54 0.00; Ta 3.30 -0.31 0.00; N 2.41 -2.31 0.00"}, "path": {"about": "These hops can be repeated without end, with any steps between forms that differ by under 0.35 Å, which are taken to have no barrier and aren't listed. Energies here are r²SCAN's with the quicker settings, which can be 0.1 eV or more off, over form A, which is the lowest. A form with no energy wasn't fully relaxed in DFT, and its shape may be a learned potential's.", "forms": {"A": {"energy, eV": 0.0, "form": "The guest lies 1.64 Å from the nearest site, which is one of N.", "guest's nearest atoms' distances, Å": {"N": [2.16, 2.2, 2.23, 2.69, 2.71, 2.75], "Ta": [2.19, 2.2, 2.73]}}, "B": {"energy, eV": null, "form": "The guest lies 0.94 Å from the nearest site, which is one of N. Site with no atom of its own within 0.7 Å: N (0.9 Å from the guest). An atom of N (2.2 Å from the guest) lies off the sites, or shares one.", "guest's nearest atoms' distances, Å": {"Ta": [2.1, 2.1], "N": [2.22, 2.4, 2.43, 2.58]}}, "C": {"energy, eV": null, "form": "The guest is on a site of N, 0.54 Å from its centre. Site with no atom of its own within 0.7 Å: N (3.6 Å from the guest). An atom of N (2.3 Å from the guest) lies off the sites, or shares one. An atom of N (4.5 Å from the guest) lies off the sites, or shares one.", "guest's nearest atoms' distances, Å": {"Ta": [2.08, 2.1], "N": [2.31, 2.58]}}}, "hops": [{"from": "A", "to": "B", "top, eV": null, "note": "No saddle was shown to join these forms. The path is a learned potential's or a straight one, which DFT checked only by single points."}, {"from": "B", "to": "C", "in which": "an atom of N moves 1.31 Å", "top, eV": 2.72}, {"from": "C", "to": "B", "in which": "an atom of N moves 1.31 Å", "top, eV": 2.72}, {"from": "B", "to": "A", "top, eV": null, "note": "No saddle was shown to join these forms. The path is a learned potential's or a straight one, which DFT checked only by single points."}, {"from": "A", "to": "A", "top, eV": null, "note": "No saddle was shown to join these forms. The path is a learned potential's or a straight one, which DFT checked only by single points."}]}, "notes_on_the_results": {"doubts": ["The hop that limits travel in all three dimensions has no final energy, so that barrier is rougher.", "The barrier of a further direction rests on a hop that DFT checked only by single points, as no descent from a saddle confirmed it. Without that hop the quicker settings give 3.60 eV, in place of 3.39."]}, "run_times": ["a perfect crystal, relaxed in r²SCAN in VASP, 3 runs (1 to 9 atoms): 60 to 4,619 s each on 32 vCPUs (AMD EPYC).", "a perfect crystal, relaxed in PBEsol in VASP, 2 runs (1 to 9 atoms): 65 to 3,890 s each on 32 vCPUs (AMD EPYC, Intel Xeon).", "a perfect crystal, relaxed in RPBE in VASP, 2 runs (1 to 9 atoms): 53 to 4,510 s each on 32 vCPUs (AMD EPYC).", "a perfect crystal, relaxed in r²SCAN+rVV10 in VASP, 2 runs (1 to 9 atoms): 73 to 2,811 s each on 32 vCPUs (AMD EPYC).", "a reference gas, relaxed in r²SCAN in VASP, with its vibrations, 4 runs (2 atoms): 197 to 355 s each on 16 vCPUs (AMD EPYC, Intel Xeon).", "a reference gas, relaxed in PBEsol in VASP, with its vibrations, 4 runs (2 atoms): 131 to 195 s each on 16 vCPUs (AMD EPYC, Intel Xeon).", "a reference gas, relaxed in RPBE in VASP, with its vibrations, 4 runs (2 atoms): 90 to 185 s each on 16 vCPUs (AMD EPYC).", "a reference gas, relaxed in r²SCAN+rVV10 in VASP, with its vibrations, 4 runs (2 atoms): 550 to 1,448 s each on 16 vCPUs (AMD EPYC).", "single points in r²SCAN and r²SCAN+rVV10 in VASP, with Bader charges by critic2, and r²SCAN's levels on the fine mesh, 8 runs (135 to 136 atoms): 3,514 to 13,765 s each on 32 vCPUs (AMD EPYC, Intel Xeon).", "a PBEsol single point in VASP, on the coarse mesh, 8 runs (135 to 136 atoms): 791 to 1,392 s each on 16 vCPUs (AMD EPYC, Intel Xeon).", "a RPBE single point in VASP, on the coarse mesh, 8 runs (135 to 136 atoms): 1,030 to 2,941 s each on 16 vCPUs (AMD EPYC, Intel Xeon).", "a search for forms and paths with the learned potential PET-MAD-S 1.6, which only proposes structures (136 atoms): 3,694 s on 8 vCPUs (AMD EPYC).", "a search for forms and paths with the learned potential PET-OMat-S 1.0, which only proposes structures (136 atoms): 2,921 s on 8 vCPUs (AMD EPYC).", "the choice of the next runs, with any further paths from the learned potential PET-MAD-S 1.6, 11 runs: 2 to 953 s each on 4 vCPUs (AMD EPYC, Intel Xeon).", "a r²SCAN single point in VASP, to screen a proposed structure, 120 runs (136 atoms): 476 to 1,979 s each on 16 vCPUs (AMD EPYC, Intel Xeon).", "a r²SCAN relaxation in VASP, with the guest's force constants (136 atoms): 5,545 s on 32 vCPUs (AMD EPYC).", "a r²SCAN search for a saddle in VASP, with the guest's force constants and a descent to its ends, 11 runs (136 atoms): 4,106 to 27,154 s each on 32 vCPUs (AMD EPYC, Intel Xeon).", "a r²SCAN search for a saddle in VASP, from an elastic band, with the guest's force constants and a descent to its ends (136 atoms): 34,008 s on 32 vCPUs (Intel Xeon).", "PBEsol single points in VASP, with and without spin, 2 runs (136 atoms): 2,368 to 2,896 s each on 16 vCPUs (AMD EPYC)."]}